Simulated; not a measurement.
{"material": "P6₃/mmc Tc(0001) on C2/c Ta₂O₅(100)", "family": "metals on semiconductors and insulators", "design": {"substrate": "Ta2O5", "film": "Tc", "fit": 1}, "method": "One abrupt interface between two stoichiometric slabs in vacuum, at 0 K, with the film strained to the substrate. Indices are on the axes of each space group's standard setting. Each crystal was relaxed beforehand in r²SCAN+rVV10 in VASP. The learned potential PET-MAD ranked its faces and endings, and with D3 chose the arrangement, and but for magnetic metals and some other magnets set the film's thinning and inner displacements and each slab's far face, which DFT holds as they are. r²SCAN+rVV10 in our DFT code (PAW, 480 eV, dipole correction) relaxed up to 6 Å on each side of the interface, and the same atoms of each slab alone, for up to three pairs of endings. The values are those of the pair with the highest work of separation less the cost of its two cuts, which is the potential's less what the bare slabs gain in DFT. Band edges are those of the unstrained bulk crystals in HSE06, plus any spin–orbit shift from r²SCAN in VASP, lined up by the atoms' potentials in each slab's middle, and followed to the interface along any field there.", "check_against_measurements": {"summary": "The barriers were compared with published measurements on 249 pairs, whatever face was measured and with a pair's two barriers related by its measured gap, and were 0.45 eV off for electrons and 0.53 for holes (root mean square), with the largest misses on wide gaps. Their differences between two substrates under one metal beat predicting none, though for electrons only narrowly without the gaps of over 5 eV, but those between two metals on one substrate didn't: they were 0.44 eV off against 0.38, though 70% of those measured at 0.2 eV or more had the right sign. The works were compared with those of 62 pairs, mostly from liquid drops on ceramics or glass and then raised by 28% (the median by which the solid metals' calculated surface energies exceed their liquids' measured surface tensions), and were 0.76 J/m² too high on average, most of all on nitrides, SiC and diamond, and their differences were worse than predicting none (1.04 against 0.54 J/m²). The dipole is unchecked. Where two metals' barriers were calculated to differ by 0.65 eV or more, the measured difference was typically a third of that, so a ranking of metals is the calculation's, and may not hold in real contacts. The 25 electron barriers that were calculated at 0.6 eV or less, with 1.5 eV or more for holes, were 0.5 eV too low on average. About a fifth of the library was added after this comparison: most of its magnets, ordered alloys and semimetals, every crystal of over 24 atoms, and those with Pr, Nd or a noble gas. Eleven electron barriers with those metals, seven of them Cr's, were then 0.77 eV off, or 0.43 without Cr on BN, which was 2.2 eV too low. Three more were stopped unfinished.", "properties": {"electron barrier": {"bar": "missed, with an error in a change of substrate of 0.63 eV, against a bar of 0.40 and 1.31 for predicting no change", "least_change_taken_as_resolved": "0.65 eV"}, "hole barrier": {"bar": "missed, with an error in a change of substrate of 0.80 eV, against a bar of 0.40 and 1.71 for predicting no change", "least_change_taken_as_resolved": "0.8 eV"}}, "failed": {"a barrier's change between two metals on one substrate": "an error of 0.44 eV, against a bar of 0.40 and 0.38 for predicting no change", "work of separation": "an error in a change of 1.04 J/m², against a bar of 0.45 and 0.54 for predicting no change"}}, "known_limit": "Against measurements of liquid metals on crystals with a gap, this method's works of separation did worse than predicting no change. They are those of ideal, clean faces, and can be many times the measured ones, above all on diamond, SiC and nitrides. Our DFT code often warns that a k-mesh, which is shifted off Γ, lacks the crystal's symmetry. For 107 bulk crystals with that warning, the HSE06 gaps were within 0.1 eV of VASP's. Its effect on the slabs is untested.", "warnings": ["This is the B form of Ta₂O₅, which is made under pressure, and not the form of usual films.", "Nothing tests how far the two crystals would react in time, or whether this interface could be grown. Other faces, endings or oxygen contents can give very different values."], "substrate": {"formula": "Ta2O5", "space_group": "C2/c", "lattice_lengths_A": [12.798, 4.838, 5.511], "face": "(100)", "cells_in_the_ending": 1, "outer_planes_before_relaxing": "O₂, Ta₂ at 0.8 Å, O₂ at 1.2 Å, O₂ at 2.5 Å", "on_the_relaxed_bare_face": "each element's outermost atom lies at a depth of 0.0 Å for O and 0.8 Å for Ta", "hse06_gap_eV": 4.69, "r2scan_rvv10_gap_without_spin_orbit_coupling_eV": 3.68, "spin_orbit_coupling_included": true, "bare_ionisation_energy_eV": 8.86, "bare_electron_affinity_eV": 4.18}, "film": {"formula": "Tc", "space_group": "P6_3/mmc", "lattice_lengths_A": [2.733, 2.733, 4.377], "face": "(0001)", "cells_in_the_ending": 1, "outer_planes_before_relaxing": "Tc, Tc at 2.2 Å", "note": "The lattice lengths are the unstrained crystal's, and the bare levels the strained film's.", "bare_work_function_eV": 4.72}, "fit": "4 cells of Tc(0001) on 1 of Ta₂O₅(100), with [1-100] along [010], in 26.7 Å² and 66 atoms; the film is strained by +2.2% and +0.8% in the plane and −0.8% along its normal", "values": {"electron_barrier_eV": 0.58, "hole_barrier_eV": 4.1, "work_of_separation_J_per_m2": 1.8, "shortest_distance_across_A": 2.11, "interface_dipole_eV": -0.04}, "standard_errors": {}, "definitions": {"electron_barrier_eV": "The substrate's conduction edge less the Fermi level.", "hole_barrier_eV": "The Fermi level less the substrate's valence edge.", "work_of_separation_J_per_m2": "The energy to part the interface into two relaxed slabs, with the film still strained.", "shortest_distance_across_A": "The shortest distance between an atom of the substrate and one of the film.", "interface_dipole_eV": "How far joining raises the film's levels against the substrate's, from where a common vacuum level puts them."}, "search": ["the learned potential PET-MAD, with D3's dispersion, relaxed 32 placings, and has a work of separation of 2.09 J/m² for this one", "Ta₂O₅ ends, before relaxing and in one cell of its face, in O₂, Ta₂ at 0.8 Å, O₂ at 1.2 Å, O₂ at 2.5 Å", "Tc ends, before relaxing and in one cell of its face, in Tc, Tc at 2.2 Å"], "other_endings": [], "bonding": "shortest distance across 2.11 Å (Tc–O, the film's atom first); contacts within 1.17 times their covalent radii and 0.7 Å of both atoms' shortest: Tc–O 15.0 per nm² at 2.11–2.44 Å, Tc–Ta 7.5 per nm² at 2.99–3.00 Å", "structure": {"cell_A": [[4.838, 0.0, 0.0], [0.0, 5.511, 0.0], [0.0, 0.0, 43.2]], "symbols": "O O Ta Ta O O O O O O Ta Ta O O O O Ta Ta O O O O O O Ta Ta O O O O Ta Ta O O O O O O Ta Ta O O Tc Tc Tc Tc Tc Tc Tc Tc Tc Tc Tc Tc Tc Tc Tc Tc Tc Tc Tc Tc Tc Tc Tc Tc", "substrate_atoms": 42, "positions_from_the_learned_potential_A": [[0.14, 5.14, 6.55], [4.69, 2.39, 6.55], [1.07, 3.65, 7.36], [3.75, 0.89, 7.35], [2.27, 2.12, 7.36], [2.56, 4.88, 7.36], [4.34, 0.99, 9.15], [0.49, 3.74, 9.15], [2.7, 2.86, 10.49], [2.14, 0.11, 10.49], [3.64, 1.34, 10.88], [1.2, 4.09, 10.88], [4.49, 5.05, 11.7], [0.35, 2.29, 11.7], [2.77, 1.22, 12.8], [2.07, 3.98, 12.8], [3.61, 4.94, 13.62], [1.23, 2.19, 13.62], [4.56, 3.41, 14.0], [0.27, 0.66, 14.0], [1.96, 2.55, 15.35], [2.88, 5.3, 15.35], [0.27, 4.44, 16.69], [4.56, 1.68, 16.69], [1.23, 2.91, 17.08], [3.61, 0.15, 17.08], [2.07, 1.12, 17.9], [2.77, 3.88, 17.9], [0.36, 2.8, 19.03], [4.48, 0.05, 19.03], [1.21, 0.98, 19.78], [3.63, 3.73, 19.77], [2.1, 4.95, 20.21], [2.74, 2.19, 20.21], [4.22, 4.14, 21.57], [0.64, 1.39, 21.59], [2.83, 0.53, 23.61], [2.16, 3.22, 23.61], [3.71, 4.32, 23.37], [1.19, 1.53, 23.39], [4.57, 2.61, 23.98], [0.44, 5.29, 23.93], [3.36, 2.15, 36.65], [2.53, 3.53, 34.59], [3.35, 2.15, 32.4], [2.53, 3.51, 30.28], [3.34, 2.12, 28.06], [2.46, 3.44, 25.98], [3.36, 4.9, 36.65], [2.53, 0.77, 34.59], [3.35, 4.9, 32.4], [2.53, 0.76, 30.28], [3.36, 4.87, 28.03], [2.6, 0.71, 25.97], [0.94, 3.53, 36.65], [0.11, 4.91, 34.59], [0.93, 3.52, 32.4], [0.11, 4.92, 30.27], [0.93, 3.56, 28.07], [0.18, 5.01, 26.01], [0.94, 0.77, 36.65], [0.11, 2.15, 34.59], [0.93, 0.77, 32.4], [0.11, 2.16, 30.28], [0.94, 0.81, 28.03], [0.05, 2.27, 26.03]], "relaxed_positions_A": [[0.14, 5.14, 6.55], [4.69, 2.39, 6.55], [1.07, 3.65, 7.36], [3.75, 0.89, 7.35], [2.27, 2.12, 7.36], [2.56, 4.88, 7.36], [4.34, 0.99, 9.15], [0.49, 3.74, 9.15], [2.7, 2.86, 10.49], [2.14, 0.11, 10.49], [3.64, 1.34, 10.88], [1.2, 4.09, 10.88], [4.49, 5.05, 11.7], [0.35, 2.29, 11.7], [2.77, 1.22, 12.8], [2.07, 3.98, 12.8], [3.61, 4.94, 13.62], [1.23, 2.19, 13.62], [4.56, 3.41, 14.0], [0.27, 0.66, 14.0], [1.96, 2.55, 15.35], [2.88, 5.3, 15.35], [0.27, 4.44, 16.69], [4.56, 1.68, 16.69], [1.23, 2.91, 17.08], [3.61, 0.15, 17.08], [2.07, 1.12, 17.9], [2.77, 3.88, 17.9], [0.36, 2.81, 19.01], [4.48, 0.06, 19.01], [1.19, 1.01, 19.83], [3.64, 3.76, 19.8], [2.12, 4.97, 20.21], [2.73, 2.21, 20.2], [4.29, 4.14, 21.54], [0.6, 1.36, 21.6], [2.88, 0.55, 23.55], [2.18, 3.22, 23.56], [3.73, 4.33, 23.35], [1.21, 1.53, 23.43], [4.58, 2.61, 23.92], [0.49, 5.24, 23.89], [3.38, 2.22, 36.6], [2.55, 3.6, 34.54], [3.37, 2.22, 32.35], [2.54, 3.6, 30.28], [3.36, 2.22, 28.01], [2.48, 3.54, 25.97], [3.38, 4.98, 36.6], [2.55, 0.85, 34.54], [3.37, 4.97, 32.35], [2.54, 0.84, 30.28], [3.37, 4.97, 28.0], [2.62, 0.8, 25.97], [0.96, 3.6, 36.6], [0.13, 4.98, 34.54], [0.95, 3.6, 32.35], [0.11, 4.98, 30.27], [0.94, 3.62, 28.02], [0.2, 5.05, 25.98], [0.96, 0.84, 36.6], [0.13, 2.22, 34.54], [0.95, 0.84, 32.35], [0.12, 2.21, 30.28], [0.96, 0.86, 28.0], [0.07, 2.31, 25.98]], "largest_force_eV_per_A": 0.025}, "run_times": ["structure search with the learned potential PET-MAD and D3 (66 atoms): 130 s on 16 vCPUs (Intel Xeon).", "r²SCAN+rVV10 potentials and edges of a bulk crystal in our DFT code (14 atoms): 9 s on 16 vCPUs (Intel Xeon).", "HSE06 band edges of a bulk crystal in our DFT code (14 atoms): 10 s on 16 vCPUs (AMD EPYC).", "r²SCAN+rVV10 relaxation of a slab in our DFT code, 3 runs (24 to 66 atoms): 51 to 199 s each on 16 vCPUs (AMD EPYC, Intel Xeon).", "r²SCAN+rVV10 single point of a slab in our DFT code, 3 runs (24 to 66 atoms): 29 to 160 s each on 16 vCPUs (Intel Xeon)."]}